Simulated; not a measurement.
{"material": "P6₃/mmc MoTe₂(0001) on I-42d MgSiAs₂(100)", "family": "junctions of semiconductors and insulators", "design": {"substrate": "MgSiAs2", "film": "MoTe2", "fit": 1}, "method": "One abrupt interface between two stoichiometric slabs in vacuum, at 0 K, with the film strained to the substrate. Each crystal was relaxed beforehand in r²SCAN+rVV10 in VASP. The learned potential PET-MAD ranked its faces and endings, and with D3 chose the arrangement, and but for a ferromagnet set the film's thinning and inner displacements and each slab's far face, which DFT holds as they are. r²SCAN+rVV10 in our DFT code (PAW, 480 eV, dipole correction) relaxed up to 6 Å on each side of the interface, and the same atoms of each slab alone, for up to three pairs of endings. The values are those of the pair with the highest work of separation less what its two cuts cost in the potential. Band edges are those of the unstrained bulk crystals in HSE06, plus any spin–orbit shift from r²SCAN in VASP, lined up by the atoms' potentials in each slab's middle, and followed to the interface along any field there.", "check_against_measurements": {"summary": "The valence offsets were compared with published measurements on 103 pairs, whatever face was measured, and the conduction offsets on 40, many of them derived from measured gaps. They were 0.91 and 0.93 eV off (root mean square). Half of the valence offsets were within 0.38 eV, but 19 missed by over 1 eV, and the worst by 3.9 eV. Sorted afterwards, those with a face that is said to be made neutral by a partly filled plane, or with a warning of a field, did no better than predicting no change, and those with a gap of over 6 eV were about 1.2 eV off. The work and the dipole are unchecked. About a fifth of the library was added after this comparison: most of its magnets, ordered alloys and semimetals, every crystal of over 24 atoms, and those with Pr, Nd or a noble gas.", "properties": {"valence offset": {"bar": "missed, with a mean error in a change of 0.92 eV, against a bar of 0.35 and 1.76 for predicting no change", "least_change_taken_as_resolved": "0.95 eV"}, "conduction offset": {"bar": "missed, with a mean error in a change of 0.70 eV, against a bar of 0.35 and 1.42 for predicting no change", "least_change_taken_as_resolved": "0.95 eV"}}}, "warnings": ["Nothing tests whether the two crystals would react, or whether this interface could be grown. Other faces, endings or oxygen contents can give very different values."], "caution": "Some of these results are doubtful; see the notes after them.", "substrate": {"formula": "MgSiAs2", "space_group": "I-42d", "lattice_lengths_A": [5.901, 5.901, 10.67], "face": "(100)", "cells_in_the_ending": 1, "outer_planes_before_relaxing": "MgSi, As₃ at 1.4 Å, As at 1.7 Å, Mg₂Si₂ at 3.0 Å", "hse06_gap_eV": 1.76, "spin_orbit_coupling_included": true, "bare_ionisation_energy_eV": 5.32, "bare_electron_affinity_eV": 3.56}, "film": {"formula": "MoTe2", "space_group": "P6_3/mmc", "lattice_lengths_A": [3.546, 3.546, 14.239], "face": "(0001)", "cells_in_the_ending": 1, "outer_planes_before_relaxing": "Te, Mo at 1.8 Å", "hse06_gap_eV": 1.21, "spin_orbit_coupling_included": true, "bare_ionisation_energy_eV": 5.06, "bare_electron_affinity_eV": 3.85}, "fit": "6 cells of MoTe₂(0001) on 1 of MgSiAs₂(100), with [1-100] along [010], in 63.0 Å² and 136 atoms; the film is strained by +0.3% and −3.9% in the plane and +1.6% along its normal", "values": {"valence_offset_eV": 0.07, "conduction_offset_eV": -0.48, "work_of_separation_J_per_m2": 0.38, "shortest_distance_across_A": 3.1, "interface_dipole_eV": -0.19, "alignment": "between types I and II, as the two valence edges are nearly level"}, "standard_errors": {}, "definitions": {"valence_offset_eV": "The film's valence edge less the substrate's.", "conduction_offset_eV": "The film's conduction edge less the substrate's.", "work_of_separation_J_per_m2": "The energy to part the interface into two relaxed slabs, with the film still strained.", "shortest_distance_across_A": "The shortest distance between an atom of the substrate and one of the film.", "interface_dipole_eV": "How far joining raises the film's levels against the substrate's, from where a common vacuum level puts them."}, "search": ["the learned potential PET-MAD, with D3's dispersion, relaxed 32 placings of 2 pairs of endings, and has a work of separation of 0.46 J/m² for this one", "MgSiAs₂ ends, before relaxing and in one cell of its face, in MgSi, As₃ at 1.4 Å, As at 1.7 Å, Mg₂Si₂ at 3.0 Å", "MoTe₂ ends, before relaxing and in one cell of its face, in Te, Mo at 1.8 Å"], "other_endings": ["in the same DFT with MgSiAs₂ ending in As₂, Mg₂Si₂ at 1.5 Å, As₃ at 2.9 Å, which ranks 0.09 J/m² behind: valence offset +0.23 eV, conduction offset −0.31 eV, dipole −0.23 eV and work of separation 0.20 J/m²"], "bonding": "shortest distance across 3.10 Å (Te–Mg, the film's atom first); contacts within 1.17 times their covalent radii and 0.7 Å of both atoms' shortest: Te–Mg 3.2 per nm² at 3.10–3.12 Å", "structure": {"cell_A": [[5.901, 0.0, 0.0], [0.0, 10.67, 0.0], [0.0, 0.0, 64.0]], "symbols": "Mg Si As As As As Mg Mg Si Si As As As As Mg Mg Si Si As As As As Mg Mg Si Si As As As As Mg Mg Si Si As As As As Mg Mg Si Si As As As As Mg Mg Si Si As As As As Mg Mg Si Si As As As As Mg Si Te Mo Te Te Mo Te Te Mo Te Te Mo Te Te Mo Te Te Mo Te Te Mo Te Te Mo Te Te Mo Te Te Mo Te Te Mo Te Te Mo Te Te Mo Te Te Mo Te Te Mo Te Te Mo Te Te Mo Te Te Mo Te Te Mo Te Te Mo Te Te Mo Te Te Mo Te Te Mo Te Te Mo Te", "substrate_atoms": 64, "positions_from_the_learned_potential_A": [[0.41, 10.38, 8.15], [5.18, 6.38, 6.55], [5.11, 4.64, 8.04], [0.96, 6.45, 8.26], [2.06, 1.56, 8.03], [4.19, 9.03, 8.34], [3.01, 5.28, 9.58], [0.19, 2.61, 9.58], [2.95, 0.05, 9.59], [5.77, 7.96, 9.77], [1.45, 9.34, 10.89], [4.25, 1.35, 11.11], [4.56, 6.62, 11.23], [1.49, 4.01, 11.35], [0.0, 0.0, 12.62], [2.95, 8.0, 12.62], [0.0, 5.33, 12.62], [2.95, 2.67, 12.62], [4.43, 4.0, 13.88], [1.26, 6.67, 14.1], [1.69, 1.33, 14.1], [4.43, 9.34, 14.31], [2.95, 5.33, 15.57], [0.0, 2.67, 15.57], [2.95, 0.0, 15.57], [0.0, 8.0, 15.57], [1.48, 9.34, 16.83], [4.21, 1.33, 17.05], [4.64, 6.67, 17.05], [1.48, 4.0, 17.26], [0.0, 0.0, 18.52], [2.95, 8.0, 18.52], [0.0, 5.33, 18.52], [2.95, 2.67, 18.52], [4.43, 4.0, 19.78], [1.26, 6.67, 20.0], [1.69, 1.33, 20.0], [4.43, 9.34, 20.21], [2.95, 5.33, 21.47], [0.0, 2.67, 21.47], [2.95, 0.0, 21.47], [0.0, 8.0, 21.47], [1.48, 9.34, 22.73], [4.21, 1.33, 22.95], [4.64, 6.67, 22.95], [1.48, 4.0, 23.16], [0.0, 0.0, 24.42], [2.95, 8.0, 24.42], [0.0, 5.33, 24.42], [2.95, 2.67, 24.42], [4.4, 4.0, 25.68], [1.28, 6.65, 25.89], [1.8, 1.33, 26.04], [4.51, 9.2, 26.0], [2.97, 5.39, 27.46], [5.67, 2.62, 27.46], [3.02, 10.35, 27.32], [5.84, 7.87, 27.41], [1.23, 9.48, 28.59], [4.18, 0.98, 28.92], [4.79, 6.53, 28.95], [1.3, 4.0, 29.07], [3.07, 8.15, 29.78], [2.5, 2.35, 28.26], [2.04, 1.01, 57.45], [3.0, 9.9, 55.64], [2.04, 1.01, 53.82], [2.98, 9.91, 50.3], [2.01, 1.02, 48.48], [2.98, 9.91, 46.67], [2.02, 1.01, 43.07], [2.98, 9.9, 41.25], [2.02, 1.01, 39.43], [2.99, 9.93, 35.93], [2.01, 1.03, 34.1], [3.0, 9.91, 32.31], [2.04, 4.56, 57.45], [3.0, 2.79, 55.64], [2.04, 4.56, 53.82], [2.98, 2.79, 50.3], [2.01, 4.57, 48.48], [2.98, 2.79, 46.67], [2.02, 4.57, 43.07], [2.98, 2.79, 41.25], [2.02, 4.57, 39.43], [2.97, 2.8, 35.92], [2.0, 4.58, 34.11], [2.98, 2.81, 32.29], [4.99, 2.79, 57.45], [0.05, 1.01, 55.64], [4.99, 2.79, 53.82], [0.03, 1.01, 50.3], [4.96, 2.79, 48.48], [0.03, 1.02, 46.67], [4.97, 2.79, 43.07], [0.03, 1.01, 41.25], [4.97, 2.79, 39.43], [0.04, 1.03, 35.92], [4.96, 2.81, 34.11], [0.04, 1.03, 32.28], [2.04, 8.12, 57.45], [3.0, 6.34, 55.64], [2.04, 8.12, 53.82], [2.98, 6.35, 50.3], [2.01, 8.13, 48.48], [2.98, 6.35, 46.67], [2.02, 8.13, 43.07], [2.98, 6.35, 41.25], [2.02, 8.13, 39.43], [2.97, 6.36, 35.93], [2.01, 8.14, 34.13], [2.97, 6.35, 32.3], [4.99, 6.34, 57.45], [0.05, 4.56, 55.64], [4.99, 6.34, 53.82], [0.03, 4.57, 50.3], [4.96, 6.35, 48.48], [0.03, 4.57, 46.67], [4.97, 6.35, 43.07], [0.03, 4.57, 41.25], [4.97, 6.35, 39.43], [0.02, 4.59, 35.92], [4.96, 6.38, 34.11], [0.01, 4.59, 32.3], [4.99, 9.9, 57.45], [0.05, 8.12, 55.64], [4.99, 9.9, 53.82], [0.03, 8.13, 50.3], [4.96, 9.91, 48.48], [0.03, 8.13, 46.67], [4.97, 9.91, 43.07], [0.03, 8.13, 41.25], [4.97, 9.9, 39.43], [0.03, 8.14, 35.94], [4.99, 9.92, 34.11], [0.04, 8.14, 32.29]], "relaxed_positions_A": [[0.41, 10.38, 8.15], [5.18, 6.38, 6.55], [5.11, 4.64, 8.04], [0.96, 6.45, 8.26], [2.06, 1.56, 8.03], [4.19, 9.03, 8.34], [3.01, 5.28, 9.58], [0.19, 2.61, 9.58], [2.95, 0.05, 9.59], [5.77, 7.96, 9.77], [1.45, 9.34, 10.89], [4.25, 1.35, 11.11], [4.56, 6.62, 11.23], [1.49, 4.01, 11.35], [0.0, 0.0, 12.62], [2.95, 8.0, 12.62], [0.0, 5.33, 12.62], [2.95, 2.67, 12.62], [4.43, 4.0, 13.88], [1.26, 6.67, 14.1], [1.69, 1.33, 14.1], [4.43, 9.34, 14.31], [2.95, 5.33, 15.57], [0.0, 2.67, 15.57], [2.95, 0.0, 15.57], [0.0, 8.0, 15.57], [1.48, 9.34, 16.83], [4.21, 1.33, 17.05], [4.64, 6.67, 17.05], [1.48, 4.0, 17.26], [0.0, 0.0, 18.52], [2.95, 8.0, 18.52], [0.0, 5.33, 18.52], [2.95, 2.67, 18.52], [4.43, 4.0, 19.78], [1.26, 6.67, 20.0], [1.69, 1.33, 20.0], [4.43, 9.34, 20.21], [2.95, 5.33, 21.47], [0.0, 2.67, 21.47], [2.95, 0.0, 21.47], [0.0, 8.0, 21.47], [1.48, 9.34, 22.73], [4.21, 1.33, 22.95], [4.64, 6.67, 22.95], [1.48, 4.0, 23.16], [0.0, 0.0, 24.42], [2.95, 8.0, 24.42], [0.0, 5.33, 24.42], [2.95, 2.67, 24.42], [4.4, 4.01, 25.68], [1.28, 6.64, 25.89], [1.78, 1.33, 26.02], [4.51, 9.21, 25.99], [2.98, 5.4, 27.45], [5.67, 2.63, 27.45], [3.02, 10.38, 27.3], [5.85, 7.88, 27.4], [1.25, 9.49, 28.58], [4.18, 0.98, 28.93], [4.82, 6.53, 28.96], [1.3, 4.01, 29.07], [3.09, 8.16, 29.78], [2.48, 2.34, 28.3], [2.06, 1.03, 57.49], [3.02, 9.92, 55.67], [2.06, 1.03, 53.86], [3.0, 9.93, 50.34], [2.03, 1.04, 48.52], [2.99, 9.93, 46.7], [2.03, 1.03, 43.11], [3.0, 9.92, 41.29], [2.04, 1.03, 39.47], [2.99, 9.92, 35.95], [2.02, 1.03, 34.13], [3.0, 9.9, 32.35], [2.06, 4.58, 57.49], [3.02, 2.81, 55.67], [2.06, 4.58, 53.86], [3.0, 2.81, 50.34], [2.03, 4.59, 48.52], [2.99, 2.81, 46.7], [2.03, 4.59, 43.11], [3.0, 2.81, 41.29], [2.04, 4.59, 39.47], [2.98, 2.81, 35.95], [2.0, 4.57, 34.12], [2.99, 2.8, 32.31], [5.01, 2.8, 57.49], [0.07, 1.03, 55.67], [5.01, 2.8, 53.86], [0.04, 1.03, 50.34], [4.98, 2.81, 48.52], [0.04, 1.04, 46.7], [4.98, 2.81, 43.11], [0.05, 1.03, 41.29], [4.99, 2.81, 39.47], [0.04, 1.03, 35.96], [4.97, 2.8, 34.14], [0.04, 1.03, 32.31], [2.06, 8.14, 57.49], [3.02, 6.36, 55.67], [2.06, 8.14, 53.86], [3.0, 6.37, 50.34], [2.03, 8.15, 48.52], [2.99, 6.37, 46.7], [2.03, 8.15, 43.11], [3.0, 6.37, 41.29], [2.04, 8.15, 39.47], [2.98, 6.35, 35.95], [2.01, 8.13, 34.16], [2.97, 6.36, 32.33], [5.01, 6.36, 57.49], [0.07, 4.58, 55.67], [5.01, 6.36, 53.86], [0.04, 4.59, 50.34], [4.98, 6.37, 48.52], [0.04, 4.59, 46.7], [4.98, 6.37, 43.11], [0.05, 4.59, 41.29], [4.99, 6.37, 39.47], [0.03, 4.58, 35.95], [4.97, 6.37, 34.13], [0.01, 4.58, 32.31], [5.01, 9.92, 57.49], [0.07, 8.14, 55.67], [5.01, 9.92, 53.86], [0.04, 8.15, 50.34], [4.98, 9.93, 48.52], [0.04, 8.15, 46.7], [4.98, 9.93, 43.11], [0.05, 8.15, 41.29], [4.99, 9.92, 39.47], [0.03, 8.14, 35.97], [4.99, 9.92, 34.14], [0.04, 8.15, 32.32]], "largest_force_eV_per_A": 0.033}, "notes_on_the_results": {"known_limit": "An outer plane is only partly filled on MgSiAs₂(100) (which keeps MgSi of a plane of Mg₂Si₂). Such a face's bare levels may be far from a real surface's, and so may the line-up where the crystals hardly bond. The comparison with measurements didn't count these among its partly filled polar planes. Where a line on other endings gives only their values, their warnings weren't printed. Such an ending may have a field, charge in its bands, next to no gap or rearranged atoms, as about half of those in a test of junctions did. Our DFT code often warns that a k-mesh, which is shifted off Γ, lacks the crystal's symmetry. For 107 bulk crystals with that warning, the HSE06 gaps were within 0.1 eV of VASP's. Its effect on the slabs is untested. ", "warnings": ["The interface has rearranged, moving an atom of Si in MgSiAs₂ by 2.1 Å. The work includes that, and another search could end elsewhere."]}, "run_times": ["structure search with the learned potential PET-MAD and D3 (136 atoms): 286 s on 16 vCPUs (AMD EPYC).", "r²SCAN+rVV10 potentials and edges of a bulk crystal in our DFT code, 2 runs (6 to 8 atoms): 4 to 14 s each on 16 vCPUs (AMD EPYC, Intel Xeon).", "HSE06 band edges of a bulk crystal in our DFT code, 2 runs (6 to 8 atoms): 16 to 31 s each on 16 vCPUs (AMD EPYC, Intel Xeon).", "r²SCAN+rVV10 relaxation of a slab in our DFT code, 5 runs (64 to 136 atoms): 43 to 498 s each on 16 vCPUs (AMD EPYC).", "r²SCAN+rVV10 single point of a slab in our DFT code, 5 runs (64 to 136 atoms): 37 to 249 s each on 16 vCPUs (AMD EPYC, Intel Xeon)."]}